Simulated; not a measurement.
{"formula": "ScPuS3", "space_group": "Pnma", "property": "Bader charges", "method": {"name": "r²SCAN, with Bader's analysis of the density", "program": "our DFT code", "known_error": "In our tests on over 100 crystals, our DFT code's and VASP's mean charges of an element differed by 0.01 e in the median, and by about 0.3 e at most, in perchlorates, where our DFT code's match a calculation with all the electrons."}, "notes": ["A Bader charge is not an oxidation state: in a salt it's usually smaller, and in an alloy it also counts how the atoms share the space.", "Our own script averages the atoms' charges, and gives any maximum of the density on a bond between two like atoms of a non-metal or metalloid to those atoms.", "The values leave out spin–orbit coupling.", "The remaining notes are on the crystal's structure and ground state.", "A partly filled 5f shell has several states in r²SCAN, and a calculation can end in one that is up to 0.1 eV per atom above the lowest, with another gap and another ranking of the magnetic orders.", "r²SCAN puts the filled 5f levels of plutonium too high and the empty ones too low, so the real gap may be much wider than r²SCAN's.", "With spin–orbit coupling a gap in r²SCAN is usually too narrow, so it needn't be nearer the real one than the gap without.", "r²SCAN can choose the wrong magnetic order, or give one to a crystal that really has none."], "caution": "The crystal's structure or ground state is in some doubt; see the notes after the results.", "structure": {"cell": {"a": 7.137, "b": 9.53, "c": 6.456}, "sites": [["Sc", "4a", 0, 0, 0], ["Pu", "4c", 0.099, 0.25, 0.4618], ["S", "4c", 0.4577, 0.25, 0.6337], ["S", "8d", 0.1875, 0.5656, 0.6784]], "relaxed_in": "r²SCAN", "starting_structure": "a guess, made by putting other elements into another crystal's structure, and relaxing or resizing it with learned potentials"}, "values": {"mean_charges_e": {"Sc": 1.87, "Pu": 1.89, "S": -1.25}, "mean_basin_volumes_Å3": {"Sc": 9.9, "Pu": 20.3, "S": 26.5}}, "ground_state": {"method": "r²SCAN", "program": "our DFT code", "energy_above_hull_meV_per_atom": 11, "magnetic_order": "ferromagnetic", "kind_of_order_is_decided_in_this_method": false}, "notes_on_the_results": {"notes": ["The remaining notes are on the crystal's structure and ground state.", "The ground state's moments on plutonium are the spins alone, without the orbital moments that spin–orbit coupling brings. The real moments on plutonium, and their order, may be quite different, or they may vanish.", "The magnetic order is undecided, since the lowest states are too close to rank with confidence.", "The gap depends on the order: in r²SCAN and on the same k-points, another state, with opposed spins and no net moment, has a gap that is 0.15 eV wider."]}, "run_times": {"this_property": ["Our DFT code, r²SCAN single point with Bader charges (20 atoms, 96 k-points, spin-polarised): 2.6 min on 16 vCPUs (Intel Xeon)."]}}